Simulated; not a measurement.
{"formula": "Cm2SiAt2", "space_group": "P-3m1", "property": "Bader charges", "method": {"name": "r²SCAN+rVV10, with Bader's analysis of the density", "program": "our DFT code", "known_error": "In our tests on over 100 crystals, our DFT code's and VASP's mean charges of an element differed by 0.01 e in the median, and by about 0.3 e at most, in perchlorates, where our DFT code's match a calculation with all the electrons."}, "notes": ["A Bader charge is not an oxidation state: in a salt it's usually smaller, and in an alloy it also counts how the atoms share the space.", "Our own script averages the atoms' charges, and gives any maximum of the density on a bond between two like atoms of a non-metal or metalloid to those atoms.", "Electrons between the atoms, as in an electride, count as an atom's unless the density has a maximum there.", "The values leave out spin–orbit coupling.", "The remaining notes are on the crystal's structure and ground state.", "Nearly all the compounds of At and Cm from which the hull is built are copies of like elements' compounds, so a missing competing phase is likelier than usual.", "Spin–orbit coupling, left out unless a result names it, is strong in At. In our r²SCAN tests it raised four astatides' formation energies by 0.2 eV per At atom, lowered KAtF₄'s by as much, and narrowed the astatides' gaps by up to 0.9 eV."], "caution": "The crystal's structure or ground state is in some doubt; see the notes after the results.", "structure": {"cell": {"a": 4.295, "c": 10.973}, "sites": [["Cm", "2d", "1/3", "2/3", 0.1438], ["Si", "1a", 0, 0, 0], ["At", "2d", "1/3", "2/3", 0.6598]], "relaxed_in": "r²SCAN+rVV10", "starting_structure": "a guess, made by putting other elements into another crystal's structure, with its cell estimated from like compounds, by learned potentials and a fit to DFT's volumes"}, "values": {"mean_charges_e": {"Cm": 1.48, "Si": -1.78, "At": -0.6}, "mean_basin_volumes_Å3": {"Cm": 22.6, "Si": 32.4, "At": 48.8}}, "ground_state": {"method": "r²SCAN+rVV10", "program": "our DFT code", "energy_above_hull_meV_per_atom": 0, "magnetic_order": "ferromagnetic", "kind_of_order_is_decided_in_this_method": false}, "notes_on_the_results": {"notes": ["The remaining notes are on the crystal's structure and ground state.", "The magnetic order is undecided, since the lowest states are too close to rank with confidence.", "r²SCAN+rVV10 can choose the wrong magnetic order in a metal."]}, "run_times": {"this_property": ["Our DFT code, r²SCAN+rVV10 single point with Bader charges (5 atoms, 576 k-points, spin-polarised): 28 s on 16 vCPUs (Intel Xeon)."]}}